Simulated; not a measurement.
{"series": "Adsorption of Zr(NMe2)4 on NHx-ended nitrides", "what_changes": "the nitride", "about": "These values are gathered from the members' own records, and the series may have further members that aren't given here. A pair of members is compared in the methods that have both. The methods disagree on it if two put it in opposite orders, each by more than any stated margin, and it's otherwise too close to tell if one is within that margin. Signs are counted likewise. A percentage is null where the mean size is within the margin. Agreement between methods doesn't show that they're right.", "quantities": [{"quantity": "adsorption energy, in eV", "methods_and_checks": ["Plane-wave PAW DFT, with one adsorbate in a periodic slab's cell. A learned potential proposed the poses, r²SCAN+rVV10 relaxed the best, and the other functionals took its lowest structure, which they relaxed again on metals and left as it was elsewhere, so another form may be lower in them. Each value is for the lowest structure found in which the adsorbate stays whole, counted from the clean slab and the free adsorbate, and is negative for binding. A member that reacted in every start, or in effect in its lowest structure, is missing. Reactions weren't searched for and no barrier was calculated, so a member with no remark on a lower product may be only metastable too. Members can also differ in their cell, as each one's coverage shows, and unlike surfaces in their slab's thickness and in how fully they're ended."], "members": [{"member": "β-Si₃N₄(0001) with 6.0 NH₂ and 6.0 NH per nm²", "note": "0.7 per nm²; hydrogen-bonded; its class is unchecked against measurements", "r²SCAN+rVV10": -0.94, "rev-vdW-DF2": -0.77, "RPBE-D3": -0.95, "HSE06-D3": -0.98, "ωB97M-V": -0.98}, {"member": "TiN(111), with a full layer of NH in the places of the next N", "note": "0.7 per nm²; hydrogen-bonded; its class is unchecked against measurements", "r²SCAN+rVV10": -0.9, "rev-vdW-DF2": -0.75, "vdW-DF2": -0.77}, {"member": "GaN(0001), with NH₂ on three in four of the top Ga atoms and NH₃ on the rest", "note": "1.0 per nm²; no bond to the surface; its class is unchecked against measurements", "r²SCAN+rVV10": -0.83, "rev-vdW-DF2": -0.64, "RPBE-D3": -0.75, "HSE06-D3": -0.82, "ωB97M-V": -0.9}], "agreement": {"margin": 0.05, "all methods": {"on_each_member's_sign": {"agree": 3, "disagree": 0}, "on_each_pair's_order": {"agree": 2, "disagree": 0, "too_close_to_tell": 1}}, "rev-vdW-DF2 against r²SCAN+rVV10": {"on_each_member's_sign": {"agree": 3, "disagree": 0}, "on_each_pair's_order": {"agree": 2, "disagree": 0, "too_close_to_tell": 1}, "mean_difference": 0.17, "mean_absolute_difference_as_percent_of_the_mean_size": 19.1, "mean_absolute_difference_in_changes_between_members_as_percent_of_their_mean_size": 36.4}, "RPBE-D3 against r²SCAN+rVV10": {"on_each_member's_sign": {"agree": 2, "disagree": 0}, "on_each_pair's_order": {"agree": 1, "disagree": 0}, "mean_difference": 0.035, "mean_absolute_difference_as_percent_of_the_mean_size": 5.1, "mean_absolute_difference_in_changes_between_members_as_percent_of_their_mean_size": 81.8}, "HSE06-D3 against r²SCAN+rVV10": {"on_each_member's_sign": {"agree": 2, "disagree": 0}, "on_each_pair's_order": {"agree": 1, "disagree": 0}, "mean_difference": -0.015, "mean_absolute_difference_as_percent_of_the_mean_size": 2.8, "mean_absolute_difference_in_changes_between_members_as_percent_of_their_mean_size": 45.5}, "ωB97M-V against r²SCAN+rVV10": {"on_each_member's_sign": {"agree": 2, "disagree": 0}, "on_each_pair's_order": {"agree": 1, "disagree": 0}, "mean_difference": -0.055, "mean_absolute_difference_as_percent_of_the_mean_size": 6.2, "mean_absolute_difference_in_changes_between_members_as_percent_of_their_mean_size": 27.3}}}]}